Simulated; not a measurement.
{"material": "I23 Bi₁₂SiO₂₀(110) on Fd-3m Si(111)", "family": "junctions of semiconductors and insulators", "design": {"substrate": "Si", "film": "Bi12SiO20", "fit": 1}, "method": "One abrupt interface between two stoichiometric slabs in vacuum, at 0 K, with the film strained to the substrate. Indices are on the axes of each space group's standard setting. Each crystal was relaxed beforehand in r²SCAN+rVV10 in VASP. The learned potential PET-MAD ranked its faces and endings, and with D3 chose the arrangement, and but for magnetic metals and some other magnets set the film's thinning and inner displacements and each slab's far face, which DFT holds as they are. r²SCAN+rVV10 in our DFT code (PAW, 480 eV, dipole correction) relaxed up to 6 Å on each side of the interface, and the same atoms of each slab alone, for up to three pairs of endings. The values are those of the pair with the highest work of separation less the cost of its two cuts, which is the potential's less what the bare slabs gain in DFT. Band edges are those of the unstrained bulk crystals in HSE06, plus any spin–orbit shift, lined up by the atoms' potentials in each slab's middle, and followed to the interface along any field there. The spin–orbit shifts of Bi₁₂SiO₂₀ are HSE06's own, on that build. They're how far the whole zone's edges move, against the mean potential, when the coupling is turned on.", "check_against_measurements": {"summary": "The valence offsets were compared with published measurements on 103 pairs, whatever face was measured, and the conduction offsets on 40, many of them derived from measured gaps. They were 0.91 and 0.93 eV off (root mean square). Half of the valence offsets were within 0.38 eV, but 19 missed by over 1 eV, and the worst by 3.9 eV. Sorted afterwards, those with a face that is said to be made neutral by a partly filled plane, or with a warning of a field, did no better than predicting no change, and those with a gap of over 6 eV were about 1.2 eV off. The work and the dipole are unchecked. About a fifth of the library was added after this comparison: most of its magnets, ordered alloys and semimetals, every crystal of over 24 atoms, and those with Pr, Nd or a noble gas.", "properties": {"valence offset": {"bar": "missed, with a mean error in a change of 0.92 eV, against a bar of 0.35 and 1.76 for predicting no change", "least_change_taken_as_resolved": "0.95 eV"}, "conduction offset": {"bar": "missed, with a mean error in a change of 0.70 eV, against a bar of 0.35 and 1.42 for predicting no change", "least_change_taken_as_resolved": "0.95 eV"}}}, "known_limit": "Our DFT code often warns that a k-mesh, which is shifted off Γ, lacks the crystal's symmetry. For 107 bulk crystals with that warning, the HSE06 gaps were within 0.1 eV of VASP's. Its effect on the slabs is untested.", "warnings": ["Only those faces of Bi₁₂SiO₂₀ that have small cells were tried, so it may have one of lower energy.", "Nothing tests how far the two crystals would react in time, or whether this interface could be grown. Other faces, endings or oxygen contents can give very different values."], "caution": "Some of these results are doubtful; see the notes after them.", "substrate": {"formula": "Si", "space_group": "Fd-3m", "lattice_lengths_A": [5.431, 5.431, 5.431], "face": "(111)", "cells_in_the_ending": 1, "outer_planes_before_relaxing": "Si, Si at 0.8 Å", "hse06_gap_eV": 1.12, "r2scan_rvv10_gap_without_spin_orbit_coupling_eV": 0.72, "spin_orbit_coupling_included": false, "bare_ionisation_energy_eV": null, "bare_electron_affinity_eV": null}, "film": {"formula": "Bi12SiO20", "space_group": "I23", "lattice_lengths_A": [10.07, 10.07, 10.07], "face": "(110)", "cells_in_the_ending": 1, "outer_planes_before_relaxing": "Bi, O₄ at 0.9 Å, Bi₂ at 1.3 Å, O₂ at 1.9 Å (the cut goes through a plane of Bi₂, and leaves it partly filled, with Bi)", "on_the_relaxed_bare_face": "each element's outermost atom lies at a depth of 0.0 Å for Bi, 0.2 Å for O and 3.4 Å for Si", "note": "The lattice lengths are the unstrained crystal's, and the bare levels the strained film's.", "hse06_gap_eV": 3.2, "r2scan_rvv10_gap_without_spin_orbit_coupling_eV": 2.82, "spin_orbit_coupling_included": true, "bare_ionisation_energy_eV": null, "bare_electron_affinity_eV": null}, "fit": "2 cells of Bi₁₂SiO₂₀(110) on 11 of Si(111), with [001] along [2-31], in 140.5 Å² and 385 atoms; the film is strained by +2.2% and −4.2% in the plane and +1.5% along its normal", "values": {"valence_offset_eV": -1.81, "conduction_offset_eV": 0.27, "work_of_separation_J_per_m2": null, "shortest_distance_across_A": 1.62, "interface_dipole_eV": null, "alignment": "straddling (type I), with the lower conduction edge in Si and the higher valence edge in Si"}, "standard_errors": {}, "definitions": {"valence_offset_eV": "The film's valence edge less the substrate's.", "conduction_offset_eV": "The film's conduction edge less the substrate's.", "work_of_separation_J_per_m2": "The energy to part the interface into two relaxed slabs, with the film still strained.", "shortest_distance_across_A": "The shortest distance between an atom of the substrate and one of the film.", "interface_dipole_eV": "How far joining raises the film's levels against the substrate's, from where a common vacuum level puts them."}, "search": ["Si ends, before relaxing and in one cell of its face, in Si, Si at 0.8 Å", "Bi₁₂SiO₂₀ ends, before relaxing and in one cell of its face, in Bi, O₄ at 0.9 Å, Bi₂ at 1.3 Å, O₂ at 1.9 Å (the cut goes through a plane of Bi₂, and leaves it partly filled, with Bi)", "the far face of Si, away from the interface, is capped with hydrogen, which the count of atoms includes", "Bi₁₂SiO₂₀ is chiral, and the search may have laid it in either hand"], "other_endings": [], "bonding": "shortest distance across 1.62 Å (O–Si, the film's atom first); contacts within 1.17 times their covalent radii and 0.7 Å of both atoms' shortest: O–Si 4.3 per nm² at 1.62–1.68 Å, Bi–Si 3.6 per nm² at 2.66–3.01 Å", "structure": {"cell_A": [[-1.92, 9.977, 0.0], [-13.441, -3.326, 0.0], [0.0, 0.0, 60.48]], "symbols": "Si Si Si Si Si Si Si Si Si Si Si Si Si Si Si Si H Si Si Si Si Si Si Si Si Si Si Si Si Si Si Si Si H Si Si Si Si Si Si Si Si Si Si Si Si Si Si Si Si H Si Si Si Si Si Si Si Si Si Si Si Si Si Si Si Si H Si Si Si Si Si Si Si Si Si Si Si Si Si Si Si Si H Si Si Si Si Si Si Si Si Si Si Si Si Si Si Si Si H Si Si Si Si Si Si Si Si Si Si Si Si Si Si Si Si H Si Si Si Si Si Si Si Si Si Si Si Si Si Si Si Si H Si Si Si Si Si Si Si Si Si Si Si Si Si Si Si Si H Si Si Si Si Si Si Si Si Si Si Si Si Si Si Si Si H Si Si Si Si Si Si Si Si Si Si Si Si Si Si Si Si H Bi O O O O Bi Bi O O O Bi Bi Bi O Si O O O O O Bi Bi Bi O O O Bi Bi O O O O Bi Bi O O O O Bi Bi O O O Bi Bi Bi O Si O O O O O Bi Bi Bi O O O Bi Bi O O O O Bi Bi O O O O Bi Bi O O O Bi Bi Bi O Si O O O O O Bi Bi Bi O O O Bi Bi O O O O Bi Bi O O O O Bi Bi O O O Bi Bi Bi O Si O O O O O Bi Bi Bi O O O Bi Bi O O O O Bi Bi O O O O Bi Bi O O O Bi Bi Bi O Si O O O O O Bi Bi Bi O O O Bi Bi O O O O Bi Bi O O O O Bi Bi O O O Bi Bi Bi O Si O O O O O Bi Bi Bi O O O Bi Bi O O O O Bi", "substrate_atoms": 187, "positions_from_the_learned_potential_A": [[-11.51, 0.0, 8.08], [-9.59, 1.11, 8.84], [-9.59, 1.11, 11.19], [-11.51, 2.22, 11.97], [-11.52, 2.22, 14.31], [-11.52, -0.0, 15.1], [-11.52, -0.0, 17.45], [-9.6, 1.11, 18.23], [-9.6, 1.11, 20.58], [-11.52, 2.22, 21.37], [-11.52, 2.22, 23.72], [-11.52, -0.0, 24.5], [-11.51, -0.02, 26.86], [-9.6, 1.12, 27.67], [-9.54, 1.11, 30.04], [-11.51, 2.27, 30.58], [-11.51, 0.01, 6.59], [-13.43, 3.33, 8.08], [-11.51, 4.44, 8.84], [-11.51, 4.44, 11.19], [-13.43, 5.55, 11.97], [-13.44, 5.54, 14.31], [-13.44, 3.33, 15.1], [-13.44, 3.33, 17.45], [-11.52, 4.43, 18.23], [-11.52, 4.43, 20.58], [-13.44, 5.54, 21.37], [-13.44, 5.54, 23.72], [-13.44, 3.33, 24.5], [-13.46, 3.34, 26.86], [-11.53, 4.45, 27.6], [-11.53, 4.51, 29.93], [-13.33, 5.55, 31.03], [-13.43, 3.33, 6.59], [-7.67, 0.0, 8.08], [-5.75, 1.11, 8.84], [-5.75, 1.11, 11.19], [-7.67, 2.22, 11.97], [-7.68, 2.22, 14.31], [-7.68, -0.0, 15.1], [-7.68, -0.0, 17.45], [-5.76, 1.11, 18.23], [-5.76, 1.11, 20.58], [-7.68, 2.22, 21.37], [-7.68, 2.22, 23.72], [-7.68, -0.0, 24.5], [-7.71, -0.0, 26.83], [-5.79, 1.1, 27.55], [-5.84, 1.07, 29.85], [-7.61, 2.24, 30.88], [-7.67, 0.01, 6.59], [-9.59, 3.33, 8.08], [-7.67, 4.44, 8.84], [-7.67, 4.44, 11.19], [-9.59, 5.55, 11.97], [-9.6, 5.54, 14.31], [-9.6, 3.33, 15.1], [-9.6, 3.33, 17.45], [-7.68, 4.43, 18.23], [-7.68, 4.43, 20.58], [-9.6, 5.54, 21.37], [-9.6, 5.54, 23.72], [-9.6, 3.33, 24.5], [-9.6, 3.33, 26.85], [-7.7, 4.44, 27.67], [-7.71, 4.45, 30.02], [-9.63, 5.59, 30.83], [-9.59, 3.33, 6.59], [-11.51, 6.66, 8.08], [-9.59, 7.76, 8.84], [-9.59, 7.76, 11.19], [-9.59, -1.11, 11.97], [-9.6, -1.11, 14.31], [-11.52, 6.65, 15.1], [-11.52, 6.65, 17.45], [-9.6, 7.76, 18.23], [-9.6, 7.76, 20.58], [-9.6, -1.11, 21.37], [-9.6, -1.11, 23.72], [-11.52, 6.65, 24.5], [-11.53, 6.67, 26.84], [-9.62, 7.77, 27.65], [-9.7, 7.79, 30.0], [-9.66, -1.06, 30.93], [-11.51, 6.66, 6.59], [-3.83, 0.0, 8.08], [-1.91, 1.11, 8.84], [-1.91, 1.11, 11.19], [-3.83, 2.22, 11.97], [-3.84, 2.22, 14.31], [-3.84, -0.0, 15.1], [-3.84, -0.0, 17.45], [-1.92, 1.11, 18.23], [-1.92, 1.11, 20.58], [-3.84, 2.22, 21.37], [-3.84, 2.22, 23.72], [-3.84, -0.0, 24.5], [-3.84, 0.0, 26.82], [-1.9, 1.1, 27.55], [-1.9, 1.09, 29.86], [-3.9, 2.08, 30.61], [-3.83, 0.01, 6.59], [-5.75, 3.33, 8.08], [-3.83, 4.44, 8.84], [-3.83, 4.44, 11.19], [-5.75, 5.55, 11.97], [-5.76, 5.54, 14.31], [-5.76, 3.33, 15.1], [-5.76, 3.33, 17.45], [-3.84, 4.43, 18.23], [-3.84, 4.43, 20.58], [-5.76, 5.54, 21.37], [-5.76, 5.54, 23.72], [-5.76, 3.33, 24.5], [-5.77, 3.34, 26.86], [-3.85, 4.42, 27.72], [-3.88, 4.4, 30.11], [-5.83, 5.61, 30.8], [-5.75, 3.33, 6.59], [-7.67, 6.66, 8.08], [-5.75, 7.76, 8.84], [-5.75, 7.76, 11.19], [-5.75, -1.11, 11.97], [-5.76, -1.11, 14.31], [-7.68, 6.65, 15.1], [-7.68, 6.65, 17.45], [-5.76, 7.76, 18.23], [-5.76, 7.76, 20.58], [-5.76, -1.11, 21.37], [-5.76, -1.11, 23.72], [-7.68, 6.65, 24.5], [-7.71, 6.65, 26.85], [-5.77, 7.75, 27.55], [-5.78, 7.76, 29.85], [-5.81, -1.14, 30.69], [-7.67, 6.66, 6.59], [-13.43, -3.32, 8.08], [-11.51, -2.21, 8.84], [-11.51, -2.21, 11.19], [-13.43, -1.11, 11.97], [-13.44, -1.11, 14.31], [-0.0, -0.0, 15.1], [-0.0, -0.0, 17.45], [-11.52, -2.22, 18.23], [-11.52, -2.22, 20.58], [-13.44, -1.11, 21.37], [-13.44, -1.11, 23.72], [-0.0, -0.0, 24.5], [-15.34, 6.6, 26.88], [-11.52, -2.23, 27.68], [-11.49, -2.27, 30.05], [-13.42, -1.14, 30.75], [-13.43, -3.32, 6.59], [-1.91, 3.33, 8.08], [-13.43, 1.11, 8.84], [-13.43, 1.11, 11.19], [-1.91, 5.55, 11.97], [-1.92, 5.54, 14.31], [-1.92, 3.33, 15.1], [-1.92, 3.33, 17.45], [-13.44, 1.11, 18.23], [-13.44, 1.11, 20.58], [-1.92, 5.54, 21.37], [-1.92, 5.54, 23.72], [-1.92, 3.33, 24.5], [-1.94, 3.33, 26.84], [-13.44, 1.1, 27.57], [-13.41, 1.07, 29.88], [-1.85, 5.35, 30.93], [-1.91, 3.33, 6.59], [-3.83, 6.66, 8.08], [-1.91, 7.76, 8.84], [-1.91, 7.76, 11.19], [-3.83, 8.87, 11.97], [-3.84, 8.87, 14.31], [-3.84, 6.65, 15.1], [-3.84, 6.65, 17.45], [-1.92, 7.76, 18.23], [-1.92, 7.76, 20.58], [-3.84, 8.87, 21.37], [-3.84, 8.87, 23.72], [-3.84, 6.65, 24.5], [-3.81, 6.64, 26.89], [-1.91, 7.74, 27.82], [-1.87, 7.7, 30.3], [-3.9, 8.89, 30.71], [-3.83, 6.66, 6.59], [-6.1, -1.18, 53.89], [-6.77, 6.86, 53.66], [-4.23, -0.48, 53.34], [-2.79, 2.62, 53.19], [-3.79, 7.34, 53.02], [-8.34, 5.59, 52.75], [-7.95, 2.06, 52.64], [-6.72, 0.4, 52.53], [-8.58, 7.65, 52.09], [-5.97, 3.43, 51.82], [-5.52, 7.84, 52.06], [-4.12, 1.59, 51.98], [-8.78, -1.69, 51.5], [-2.55, 0.13, 51.39], [-6.18, 4.32, 50.49], [-10.82, 6.38, 50.45], [-2.58, 8.4, 50.56], [-7.67, 5.09, 50.6], [-5.05, 5.51, 50.36], [-7.85, -1.07, 49.68], [-1.79, 0.04, 49.46], [-6.75, 0.84, 49.35], [-7.84, 7.33, 49.11], [-6.15, 3.4, 49.13], [-5.12, 8.44, 48.86], [-3.86, 1.08, 48.6], [-3.64, 3.15, 48.32], [-4.4, 6.62, 48.11], [-9.17, 6.21, 47.93], [-8.04, 1.34, 47.77], [-5.97, -0.96, 47.69], [-6.52, 6.31, 47.64], [-12.97, -2.33, 46.94], [-4.21, -0.26, 46.85], [-5.54, 1.35, 46.13], [-11.06, -2.25, 46.11], [-4.28, 7.49, 46.04], [-3.1, 2.46, 45.82], [-7.56, 0.63, 45.69], [-9.06, 7.07, 45.47], [-7.94, 5.33, 45.16], [-7.63, 2.61, 44.99], [-6.9, 8.5, 44.67], [-4.8, 2.85, 44.68], [-5.25, 6.56, 44.45], [-1.89, 0.07, 44.27], [-9.35, -1.53, 44.15], [-5.21, -0.61, 43.28], [-4.1, 8.06, 43.28], [-9.37, 6.72, 43.3], [-6.71, 0.04, 43.29], [-4.12, 0.62, 43.19], [-1.09, 0.55, 42.4], [-8.48, -1.61, 42.26], [-7.73, 5.84, 42.12], [-6.87, 2.3, 41.89], [-6.98, 8.36, 41.98], [-4.16, 3.45, 41.6], [-4.85, 6.08, 41.4], [-4.6, 8.14, 41.09], [-3.44, 1.63, 40.88], [-8.21, 1.22, 40.71], [-9.0, 6.32, 40.54], [-12.69, -2.63, 40.47], [-5.56, 1.33, 40.41], [-6.25, -0.67, 39.72], [-10.93, -1.92, 39.63], [-6.5, 6.34, 38.91], [-4.34, -0.59, 38.88], [-3.32, 2.5, 38.82], [-4.06, 7.45, 38.59], [-8.52, 5.62, 38.46], [-8.1, 2.08, 38.24], [-6.94, 0.38, 37.95], [-8.67, 7.66, 37.97], [-6.15, 3.84, 37.52], [-5.8, 7.83, 37.46], [-4.42, 1.52, 37.27], [-8.24, -1.6, 36.65], [-2.73, 0.22, 36.81], [-6.22, 4.73, 36.16], [-3.51, 3.16, 36.02], [-2.65, 8.33, 36.14], [-7.52, 5.73, 36.09], [-4.89, 5.7, 36.01], [-6.68, -1.33, 35.18], [-1.63, 0.04, 35.04], [-7.2, 0.77, 34.19], [-7.6, 7.12, 34.01], [-6.35, 3.78, 34.86], [-5.63, 7.92, 34.37], [-5.11, 1.22, 34.52], [-4.43, 3.15, 34.04], [-4.17, 6.44, 33.86], [-9.71, 5.73, 32.46], [-7.35, 2.25, 32.48], [-5.64, -1.07, 32.35], [-5.93, 5.86, 32.41], [-3.6, 0.2, 32.61], [-13.78, 2.14, 53.89], [-12.53, 0.21, 53.66], [-11.91, 2.84, 53.34], [-10.47, 5.94, 53.19], [-9.55, 0.69, 53.02], [-0.66, 2.27, 52.75], [-2.19, 8.71, 52.64], [-14.4, 3.73, 52.53], [-0.9, 4.33, 52.09], [-13.65, 6.75, 51.82], [-11.28, 1.19, 52.06], [-11.8, 4.91, 51.98], [-3.02, 4.96, 51.5], [-10.23, 3.45, 51.39], [-11.94, -2.33, 50.49], [-3.14, 3.06, 50.45], [-8.35, 1.75, 50.56], [-13.43, -1.56, 50.6], [-10.81, -1.14, 50.36], [-2.09, 5.58, 49.68], [-9.47, 3.37, 49.46], [-14.43, 4.17, 49.35], [-13.6, 0.68, 49.11], [-13.83, 6.73, 49.13], [-10.88, 1.78, 48.86], [-11.54, 4.4, 48.6], [-11.32, 6.47, 48.32], [-10.16, -0.04, 48.11], [-1.49, 2.89, 47.93], [-2.28, 7.99, 47.77], [-13.65, 2.36, 47.69], [-12.28, -0.34, 47.64], [-7.21, 4.32, 46.94], [-11.89, 3.07, 46.85], [-13.22, 4.67, 46.13], [-5.3, 4.4, 46.11], [-10.04, 0.84, 46.04], [-10.78, 5.78, 45.82], [-1.8, 7.28, 45.69], [-1.38, 3.74, 45.47], [-13.7, -1.33, 45.16], [-1.87, 9.26, 44.99], [-12.66, 1.85, 44.67], [-12.48, 6.17, 44.68], [-11.01, -0.09, 44.45], [-9.57, 3.4, 44.27], [-3.59, 5.12, 44.15], [-12.89, 2.71, 43.28], [-9.86, 1.41, 43.28], [-1.69, 3.39, 43.3], [-14.39, 3.36, 43.29], [-11.8, 3.95, 43.19], [-8.77, 3.88, 42.4], [-2.71, 5.05, 42.26], [-13.49, -0.81, 42.12], [-14.55, 5.62, 41.89], [-12.74, 1.71, 41.98], [-11.84, 6.78, 41.6], [-10.61, -0.57, 41.4], [-10.36, 1.49, 41.09], [-11.12, 4.95, 40.88], [-2.45, 7.87, 40.71], [-1.32, 3.0, 40.54], [-6.93, 4.02, 40.47], [-13.24, 4.65, 40.41], [-13.93, 2.66, 39.72], [-5.17, 4.73, 39.63], [-12.26, -0.32, 38.91], [-12.02, 2.74, 38.88], [-11.0, 5.83, 38.82], [-9.82, 0.79, 38.59], [-0.84, 2.29, 38.46], [-2.34, 8.73, 38.24], [-14.65, 3.66, 37.92], [-0.86, 4.2, 37.63], [-13.74, 6.83, 37.45], [-11.54, 1.17, 37.47], [-11.82, 4.96, 37.1], [-2.85, 5.01, 37.11], [-10.17, 3.5, 36.83], [-12.01, -2.41, 36.01], [-10.65, 6.39, 35.94], [-8.16, 1.82, 35.91], [-13.58, -1.89, 35.82], [-11.07, -1.08, 35.92], [-2.15, 5.53, 35.22], [-9.15, 3.57, 34.97], [-14.56, 4.14, 34.92], [-0.86, 3.41, 33.93], [-13.66, 6.47, 34.82], [-10.13, 1.88, 33.92], [-11.48, 4.3, 34.21], [-11.72, 6.26, 33.48], [-10.46, -0.33, 33.72], [-2.42, 2.01, 33.74], [-2.6, 7.93, 33.53], [-1.64, 4.95, 32.51], [-13.42, -1.08, 32.37], [-12.09, 2.43, 33.18]], "relaxed_positions_A": [[-11.51, 0.0, 8.08], [-9.59, 1.11, 8.84], [-9.59, 1.11, 11.19], [-11.51, 2.22, 11.97], [-11.52, 2.22, 14.31], [-11.52, 0.0, 15.1], [-11.52, 0.0, 17.45], [-9.6, 1.11, 18.23], [-9.6, 1.11, 20.58], [-11.52, 2.22, 21.37], [-11.52, 2.22, 23.72], [-11.52, 0.0, 24.5], [-11.5, -0.02, 26.86], [-9.58, 1.11, 27.68], [-9.52, 1.1, 30.06], [-11.5, 2.24, 30.56], [-11.51, 0.01, 6.59], [-13.43, 3.33, 8.08], [-11.51, 4.44, 8.84], [-11.51, 4.44, 11.19], [-13.43, 5.55, 11.97], [-13.44, 5.54, 14.31], [-13.44, 3.33, 15.1], [-13.44, 3.33, 17.45], [-11.52, 4.43, 18.23], [-11.52, 4.43, 20.58], [-13.44, 5.54, 21.37], [-13.44, 5.54, 23.72], [-13.44, 3.33, 24.5], [-13.44, 3.33, 26.86], [-11.51, 4.45, 27.59], [-11.51, 4.48, 29.92], [-13.33, 5.54, 30.94], [-13.43, 3.33, 6.59], [-7.67, 0.0, 8.08], [-5.75, 1.11, 8.84], [-5.75, 1.11, 11.19], [-7.67, 2.22, 11.97], [-7.68, 2.22, 14.31], [-7.68, 0.0, 15.1], [-7.68, 0.0, 17.45], [-5.76, 1.11, 18.23], [-5.76, 1.11, 20.58], [-7.68, 2.22, 21.37], [-7.68, 2.22, 23.72], [-7.68, 0.0, 24.5], [-7.7, -0.02, 26.83], [-5.78, 1.1, 27.51], [-5.81, 1.06, 29.81], [-7.56, 2.21, 30.87], [-7.67, 0.01, 6.59], [-9.59, 3.33, 8.08], [-7.67, 4.44, 8.84], [-7.67, 4.44, 11.19], [-9.59, 5.55, 11.97], [-9.6, 5.54, 14.31], [-9.6, 3.33, 15.1], [-9.6, 3.33, 17.45], [-7.68, 4.43, 18.23], [-7.68, 4.43, 20.58], [-9.6, 5.54, 21.37], [-9.6, 5.54, 23.72], [-9.6, 3.33, 24.5], [-9.59, 3.32, 26.86], [-7.69, 4.43, 27.68], [-7.71, 4.42, 30.04], [-9.63, 5.55, 30.84], [-9.59, 3.33, 6.59], [-11.51, 6.66, 8.08], [-9.59, 7.76, 8.84], [-9.59, 7.76, 11.19], [-9.59, -1.11, 11.97], [-9.6, -1.11, 14.31], [-11.52, 6.65, 15.1], [-11.52, 6.65, 17.45], [-9.6, 7.76, 18.23], [-9.6, 7.76, 20.58], [-9.6, -1.11, 21.37], [-9.6, -1.11, 23.72], [-11.52, 6.65, 24.5], [-11.52, 6.67, 26.85], [-9.61, 7.77, 27.66], [-9.67, 7.76, 30.02], [-9.65, -1.09, 30.9], [-11.51, 6.66, 6.59], [-3.83, 0.0, 8.08], [-1.91, 1.11, 8.84], [-1.91, 1.11, 11.19], [-3.83, 2.22, 11.97], [-3.84, 2.22, 14.31], [-3.84, 0.0, 15.1], [-3.84, 0.0, 17.45], [-1.92, 1.11, 18.23], [-1.92, 1.11, 20.58], [-3.84, 2.22, 21.37], [-3.84, 2.22, 23.72], [-3.84, 0.0, 24.5], [-3.82, -0.0, 26.84], [-1.89, 1.1, 27.6], [-1.86, 1.11, 29.96], [-3.9, 2.11, 30.58], [-3.83, 0.01, 6.59], [-5.75, 3.33, 8.08], [-3.83, 4.44, 8.84], [-3.83, 4.44, 11.19], [-5.75, 5.55, 11.97], [-5.76, 5.54, 14.31], [-5.76, 3.33, 15.1], [-5.76, 3.33, 17.45], [-3.84, 4.43, 18.23], [-3.84, 4.43, 20.58], [-5.76, 5.54, 21.37], [-5.76, 5.54, 23.72], [-5.76, 3.33, 24.5], [-5.76, 3.35, 26.87], [-3.85, 4.43, 27.74], [-3.87, 4.44, 30.15], [-5.86, 5.6, 30.83], [-5.75, 3.33, 6.59], [-7.67, 6.66, 8.08], [-5.75, 7.76, 8.84], [-5.75, 7.76, 11.19], [-5.75, -1.11, 11.97], [-5.76, -1.11, 14.31], [-7.68, 6.65, 15.1], [-7.68, 6.65, 17.45], [-5.76, 7.76, 18.23], [-5.76, 7.76, 20.58], [-5.76, -1.11, 21.37], [-5.76, -1.11, 23.72], [-7.68, 6.65, 24.5], [-7.7, 6.64, 26.86], [-5.76, 7.75, 27.55], [-5.77, 7.75, 29.88], [-5.79, -1.13, 30.68], [-7.67, 6.66, 6.59], [-13.43, -3.32, 8.08], [-11.51, -2.21, 8.84], [-11.51, -2.21, 11.19], [-13.43, -1.11, 11.97], [-13.44, -1.11, 14.31], [0.0, 0.0, 15.1], [0.0, 0.0, 17.45], [-11.52, -2.22, 18.23], [-11.52, -2.22, 20.58], [-13.44, -1.11, 21.37], [-13.44, -1.11, 23.72], [0.0, 0.0, 24.5], [-15.33, 6.6, 26.88], [-11.52, -2.23, 27.67], [-11.49, -2.26, 30.02], [-13.37, -1.11, 30.81], [-13.43, -3.32, 6.59], [-1.91, 3.33, 8.08], [-13.43, 1.11, 8.84], [-13.43, 1.11, 11.19], [-1.91, 5.55, 11.97], [-1.92, 5.54, 14.31], [-1.92, 3.33, 15.1], [-1.92, 3.33, 17.45], [-13.44, 1.11, 18.23], [-13.44, 1.11, 20.58], [-1.92, 5.54, 21.37], [-1.92, 5.54, 23.72], [-1.92, 3.33, 24.5], [-1.94, 3.33, 26.86], [-13.43, 1.09, 27.56], [-13.41, 1.06, 29.88], [-1.81, 5.35, 30.94], [-1.91, 3.33, 6.59], [-3.83, 6.66, 8.08], [-1.91, 7.76, 8.84], [-1.91, 7.76, 11.19], [-3.83, 8.87, 11.97], [-3.84, 8.87, 14.31], [-3.84, 6.65, 15.1], [-3.84, 6.65, 17.45], [-1.92, 7.76, 18.23], [-1.92, 7.76, 20.58], [-3.84, 8.87, 21.37], [-3.84, 8.87, 23.72], [-3.84, 6.65, 24.5], [-3.8, 6.64, 26.89], [-1.89, 7.73, 27.8], [-1.85, 7.67, 30.26], [-3.85, 8.84, 30.65], [-3.83, 6.66, 6.59], [-6.14, -1.09, 53.87], [-6.81, 6.96, 53.63], [-4.27, -0.39, 53.31], [-2.83, 2.71, 53.17], [-3.83, 7.44, 52.99], [-8.38, 5.69, 52.73], [-8.0, 2.15, 52.62], [-6.76, 0.5, 52.51], [-8.62, 7.75, 52.07], [-6.01, 3.52, 51.8], [-5.56, 7.94, 52.04], [-4.16, 1.68, 51.95], [-8.82, -1.6, 51.48], [-2.6, 0.22, 51.37], [-6.22, 4.42, 50.46], [-10.86, 6.48, 50.42], [-2.63, 8.5, 50.53], [-7.71, 5.19, 50.58], [-5.09, 5.6, 50.34], [-7.89, -0.97, 49.66], [-1.83, 0.14, 49.44], [-6.79, 0.94, 49.33], [-7.88, 7.42, 49.09], [-6.19, 3.5, 49.11], [-5.16, 8.53, 48.84], [-3.9, 1.17, 48.58], [-3.68, 3.24, 48.3], [-4.44, 6.71, 48.08], [-9.22, 6.31, 47.91], [-8.08, 1.43, 47.74], [-6.01, -0.87, 47.67], [-6.56, 6.41, 47.61], [-13.01, -2.24, 46.92], [-4.25, -0.16, 46.83], [-5.58, 1.44, 46.11], [-11.1, -2.16, 46.09], [-4.32, 7.59, 46.02], [-3.14, 2.55, 45.8], [-7.6, 0.73, 45.67], [-9.1, 7.16, 45.45], [-7.98, 5.42, 45.13], [-7.67, 2.7, 44.97], [-6.94, 8.6, 44.65], [-4.84, 2.94, 44.66], [-5.29, 6.65, 44.43], [-1.93, 0.17, 44.25], [-9.39, -1.43, 44.13], [-5.25, -0.52, 43.26], [-4.14, 8.16, 43.26], [-9.42, 6.81, 43.28], [-6.75, 0.13, 43.26], [-4.16, 0.72, 43.17], [-1.13, 0.65, 42.38], [-8.52, -1.51, 42.23], [-7.77, 5.94, 42.09], [-6.91, 2.39, 41.87], [-7.02, 8.46, 41.95], [-4.2, 3.55, 41.58], [-4.89, 6.18, 41.38], [-4.64, 8.23, 41.07], [-3.48, 1.72, 40.86], [-8.26, 1.32, 40.68], [-9.04, 6.42, 40.52], [-12.73, -2.53, 40.44], [-5.6, 1.42, 40.39], [-6.29, -0.57, 39.69], [-10.97, -1.83, 39.6], [-6.54, 6.43, 38.88], [-4.38, -0.49, 38.86], [-3.36, 2.6, 38.79], [-4.1, 7.54, 38.57], [-8.56, 5.72, 38.44], [-8.14, 2.17, 38.22], [-6.96, 0.48, 37.92], [-8.65, 7.75, 37.92], [-6.07, 3.86, 37.5], [-5.84, 7.93, 37.44], [-4.39, 1.56, 37.27], [-8.25, -1.56, 36.59], [-2.71, 0.22, 36.87], [-6.25, 4.62, 36.08], [-3.35, 3.14, 36.03], [-2.64, 8.42, 36.11], [-7.53, 5.63, 36.03], [-4.92, 5.54, 35.73], [-6.72, -1.24, 35.15], [-1.65, 0.07, 35.02], [-7.13, 1.24, 34.41], [-7.67, 7.25, 33.97], [-6.32, 3.47, 34.9], [-5.69, 7.99, 34.37], [-4.83, 1.25, 34.38], [-4.23, 3.27, 34.06], [-4.24, 6.56, 33.71], [-9.8, 5.68, 32.46], [-7.16, 2.19, 32.44], [-5.62, -1.0, 32.35], [-6.03, 5.85, 32.44], [-3.69, 0.28, 32.64], [-13.82, 2.24, 53.87], [-12.57, 0.31, 53.63], [-11.95, 2.94, 53.31], [-10.51, 6.04, 53.17], [-9.59, 0.79, 52.99], [-0.7, 2.36, 52.73], [-2.24, 8.8, 52.62], [-14.44, 3.83, 52.51], [-0.94, 4.42, 52.07], [-13.7, 6.85, 51.8], [-11.32, 1.29, 52.04], [-11.84, 5.01, 51.95], [-3.06, 5.06, 51.48], [-10.28, 3.55, 51.37], [-11.99, -2.23, 50.46], [-3.18, 3.15, 50.42], [-8.39, 1.85, 50.53], [-13.47, -1.46, 50.58], [-10.85, -1.05, 50.34], [-2.13, 5.68, 49.66], [-9.51, 3.46, 49.44], [-14.47, 4.26, 49.33], [-13.64, 0.77, 49.09], [-13.87, 6.83, 49.11], [-10.92, 1.88, 48.84], [-11.58, 4.5, 48.58], [-11.36, 6.57, 48.3], [-10.2, 0.06, 48.08], [-1.53, 2.98, 47.91], [-2.32, 8.08, 47.74], [-13.69, 2.46, 47.67], [-12.32, -0.24, 47.61], [-7.25, 4.42, 46.92], [-11.93, 3.16, 46.83], [-13.26, 4.77, 46.11], [-5.34, 4.5, 46.09], [-10.08, 0.93, 46.02], [-10.82, 5.88, 45.8], [-1.84, 7.38, 45.67], [-1.42, 3.84, 45.45], [-13.74, -1.23, 45.13], [-1.91, 9.36, 44.97], [-12.7, 1.95, 44.65], [-12.52, 6.27, 44.66], [-11.05, 0.0, 44.43], [-9.61, 3.49, 44.25], [-3.63, 5.22, 44.13], [-12.93, 2.81, 43.26], [-9.9, 1.5, 43.26], [-1.73, 3.48, 43.28], [-14.43, 3.46, 43.26], [-11.84, 4.04, 43.17], [-8.81, 3.97, 42.38], [-2.76, 5.14, 42.23], [-13.53, -0.71, 42.09], [-14.59, 5.72, 41.87], [-12.78, 1.81, 41.95], [-11.88, 6.87, 41.58], [-10.65, -0.48, 41.38], [-10.4, 1.58, 41.07], [-11.16, 5.05, 40.86], [-2.49, 7.97, 40.68], [-1.36, 3.09, 40.52], [-6.97, 4.12, 40.44], [-13.28, 4.75, 40.39], [-13.97, 2.75, 39.69], [-5.21, 4.83, 39.6], [-12.3, -0.22, 38.88], [-12.06, 2.83, 38.86], [-11.04, 5.92, 38.79], [-9.86, 0.89, 38.57], [-0.88, 2.39, 38.44], [-2.38, 8.82, 38.22], [-14.69, 3.76, 37.92], [-0.92, 4.31, 37.64], [-13.75, 7.08, 37.38], [-11.55, 1.33, 37.43], [-11.96, 5.1, 37.11], [-2.88, 5.09, 37.04], [-10.47, 3.54, 36.82], [-12.01, -2.33, 35.87], [-10.56, 6.38, 36.03], [-8.4, 2.11, 36.04], [-13.58, -1.79, 35.69], [-10.99, -1.12, 35.54], [-2.2, 5.58, 35.15], [-9.4, 3.92, 35.01], [-14.59, 4.2, 34.8], [-0.78, 3.46, 33.96], [-13.73, 6.4, 34.8], [-9.84, 2.27, 33.66], [-11.61, 4.36, 34.25], [-11.85, 6.26, 33.33], [-10.09, -0.14, 33.59], [-2.36, 2.13, 33.59], [-2.67, 8.14, 33.51], [-1.58, 5.04, 32.54], [-13.25, -1.0, 32.44], [-11.92, 2.32, 33.18]], "largest_force_eV_per_A": 0.049}, "notes_on_the_results": {"warnings": ["Alone, the slab of Si has states deep in its gap, as a face that isn't fully reconstructed does. Its bare levels, the dipole and the work may therefore be far from a real surface's, and so may the line-up where the crystals hardly bond.", "Bi₁₂SiO₂₀'s bare levels, and so the dipole, are those of its partly filled plane, and may be far from a real surface's. So may the line-up, where the crystals hardly bond.", "The joined cell has next to no gap in r²SCAN, so the offsets depend on how the states there are filled.", "The joined cell has rearranged, moving an atom of O in Bi₁₂SiO₂₀ by 1.7 Å, and another search could end elsewhere.", "The crystals have begun to react or mix, and the values include that. These atoms have lost at least half of their shortest bonds to their own crystal, and are bonded to the other: 3 O of Bi₁₂SiO₂₀ (from Bi to Si).", "The comparison with measurements had no search of the whole zone, and took every spin–orbit shift from r²SCAN, so it doesn't test how the edges of Bi₁₂SiO₂₀ are found here."], "why_null": "Values of bare_ionisation_energy_eV, bare_electron_affinity_eV, work_of_separation_J_per_m2 and interface_dipole_eV that aren't known to be sound are left out."}, "run_times": ["structure search with the learned potential PET-MAD and D3 (385 atoms): 1,603 s on 16 vCPUs (AMD EPYC).", "r²SCAN+rVV10 potentials and edges of a bulk crystal in our DFT code, 2 runs (2 to 33 atoms): 5 to 11 s each on 16 vCPUs (AMD EPYC, Intel Xeon).", "HSE06 band edges of a bulk crystal in our DFT code (2 atoms): 6 s on 16 vCPUs (Intel Xeon).", "HSE06 band edges of a bulk crystal in our DFT code (33 atoms): 18 s on 60 vCPUs (AMD EPYC).", "r²SCAN+rVV10 relaxation of a slab in our DFT code, 2 runs (385 atoms): 359 to 2,320 s each on 60 vCPUs (AMD EPYC).", "r²SCAN+rVV10 single point of a slab in our DFT code (385 atoms): 483 s on 60 vCPUs (Intel Xeon).", "r²SCAN+rVV10 relaxation of a slab in our DFT code, 2 runs (187 to 198 atoms): 118 to 299 s each on 16 vCPUs (AMD EPYC, Intel Xeon).", "r²SCAN+rVV10 single point of a slab in our DFT code, 2 runs (187 to 198 atoms): 95 to 308 s each on 16 vCPUs (AMD EPYC).", "HSE06 band edges of Si, at listed points and over the zone, in our DFT code (2 atoms): 7 s on 16 vCPUs (AMD EPYC).", "HSE06 band edges of Bi₁₂SiO₂₀, at listed points and over the zone, in our DFT code (33 atoms): 38 s on 16 vCPUs (AMD EPYC).", "HSE06 band edges of Bi₁₂SiO₂₀ over the zone, without and with spin–orbit coupling, each started from r²SCAN, in our DFT code (33 atoms): 369 s on 16 vCPUs (Intel Xeon)."]}